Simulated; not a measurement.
{"reaction": "Ir(EtCp) + CH3OH → IrH(CH3O)(EtCp)", "what": "Oxidative addition in the gas: the metal inserts into the O–H bond of CH3OH.", "abbreviations": {"EtCp": "ethylcyclopentadienyl, C7H9"}, "about": "One reaction of two uncharged molecules in the gas. The first is a precursor for atomic layer or chemical vapour deposition, a fragment of one or the product of its earlier exchanges, and the other a co-reactant, etchant, by-product or radical that it may meet. Such reactions run where doses overlap, and are only analogues of those on a surface. The reaction was listed by rule, so the same pair may react faster in another way, and its molecules may never have been made. Each is taken as a monomer, though some, such as BH3 and many of Al's, dimerise. Formulas show which atoms are joined, and no multiple bonds.", "method": {"program": "PySCF 2.15.1, in Gaussian basis sets with density fitting. Elements beyond Kr have scalar-relativistic core potentials, and lighter ones no relativity.", "search": "The learned potential OrbMol-v2 searched each molecule's shapes, conformers and spins. It sought the path from random guesses with the bonds half made, and by drawing the free molecules together, and followed each saddle down on both sides. Isomers of one complex are taken to interconvert freely.", "structures": "The lowest few forms of each molecule and the lowest path's saddles were relaxed in ωB97X-D3(BJ), in def2-TZVP with def2-SVP on C and H. So were that path's intermediates, and the reactants' complex and the deepest one where the potential binds them by over 34 kJ/mol, in one whole spin. That functional also gave the harmonic vibrations (by finite differences), the dipoles, the Mayer bond orders and the Hirshfeld charges, whose free atoms are spherical, spin-restricted Hartree–Fock ones.", "energies": "Single points on those structures in def2-TZVPD, with no counterpoise correction. ωB97M-V is the main method, and each molecule has the spin that is lowest in it. Open shells are unrestricted, and so is a singlet saddle, pair's complex or molecule with a partly filled d shell, where ωB97X-D3(BJ) finds that lower. Those states were tested for stability only in that functional, from which the others start. The d⁰ molecules of Cr, Ru and Os were tested too, unless a doubt says otherwise, but are taken as open shells only where all four functionals prefer that by 8 kJ/mol or more, since exact exchange favours it. Other singlet molecules are restricted and untested. r²SCAN has no exact exchange, and usually puts barriers too low. Spin–orbit coupling is left out, but for the levels of free O, OH and halogen atoms, which are from separate first-order PBE0 runs in our DFT code.", "thermal_terms": "Ideal gases at 1 bar, of rigid rotors with unscaled harmonic vibrations, each in one conformer. The entropy of modes under about 100 cm⁻¹ is damped by Grimme's formula. All the methods share these terms.", "rates": "Transition-state theory from the free reactants over each saddle, with Eckart's tunnelling. That is in series with their meeting, as hard spheres 5 Å across, and with the products' parting, by detailed balance with such a meeting (or for a single product, with its falling apart at kT/h). They're forward rates, in the limit of high pressure, with any complex in a steady state. An error of 10 kJ/mol changes one eightfold at 300 °C. The shared entropies' error can be tenfold too, and isn't in the spread."}, "known_errors": ["Against measurements on small molecules, ωB97M-V missed three of our five marks. Its reaction enthalpies are off by 7 kJ/mol on average (8%) in 27 cases with no transition metal, which passed, and by 20 (24%) in 14 with one, which missed. Its 16 rates of abstraction are off threefold on average, which passed. Its 12 other rates are off twentyfold, and their changes between like cases by 106%, which missed. The worst are its only two of transition metals: Ti(NMe2)4 with NH3 is ten million times too slow, for no known reason, and Fe(CO)4 with H2, which changes spin, 20,000 times too fast. Its 20 activation energies are off by 7 kJ/mol (42%), which missed. In that order CCSD(T), which lacks that Ti case, is off by 6%, 16%, elevenfold, eightfold and 21%. Four more cases have no calculated rate. Nearly all the rates are of silanes and germanes, and none is of Mo, W, Ru, Rh or Ir, nor of an exchange between centres, a silylation, an addition to an oxo or a transfer of O.", "In 47 random cases with a rate, most of them small, a separate search from other random starts gave one over ten times higher in 1 (2%), by 300,000 times, and over ten times lower in 2.", "DFT refines only the potential's lowest saddle for a stage, unless that fails. "], "molecules": {"Ir(EtCp)": {"spin": "triplet", "other_spins_over_it_kJ_mol": {"singlet": {"ωB97M-V": 31.9, "PW6B95-D3(BJ)": 19.2, "PBE0-D3(BJ)": 24.8, "r²SCAN-D4": 25.7}}, "charges_e": ["Ir +0.04"], "dipole_D": 0.47, "symmetry_number": 1}, "CH3OH": {"spin": "singlet", "reacting_bonds": ["O–H 0.96 Å, order 0.98"], "charges_e": ["O -0.26"], "dipole_D": 1.78, "symmetry_number": 1}, "IrH(CH3O)(EtCp)": {"spin": "singlet", "reacting_bonds": ["Ir–O 1.91 Å, order 0.91", "Ir–H 1.61 Å, order 0.95"], "charges_e": ["Ir +0.17"], "dipole_D": 2.93, "symmetry_number": 1}}, "the_parted_bond_in_the_product": "O–H 2.47 Å, order 0.00", "reaction_enthalpy_at_298_K_kJ_mol": {"ωB97M-V": -270.2, "PW6B95-D3(BJ)": -271.5, "PBE0-D3(BJ)": -271.7, "r²SCAN-D4": -288.1, "range": "17.9 kJ/mol, 7% of their mean size", "signs": "agree"}, "of_which_zero_point_kJ_mol": 2.7, "reaction_entropy_at_298_K_J_mol_K": -186.4, "ωB97M-V_reaction_free_energy_at_1_bar_kJ_mol": {"100 °C": -199.9, "200 °C": -180.3, "300 °C": -160.7, "400 °C": -141.2}, "paths": [{"whole_spin": "singlet", "tries": 208, "path": "The lowest found. A lower one may exist.", "stages": [{"saddle_between": "the reactants' complex and the product, by descents on the potential, whose saddle is like this one", "imaginary_mode_cm-1": "1105i", "enthalpy_over_the_free_reactants_at_298_K_kJ_mol": {"ωB97M-V": -64.7, "PW6B95-D3(BJ)": -70.8, "PBE0-D3(BJ)": -72.1, "r²SCAN-D4": -86.7, "range": "22.0 kJ/mol, 30% of their mean size", "signs": "agree"}, "of_which_zero_point_kJ_mol": -5.0, "entropy_at_298_K_J_mol_K": -187.5, "parting": ["O–H 1.17 Å, order 0.50"], "forming": ["Ir–O 2.07 Å, order 0.44", "Ir–H 1.75 Å, order 0.51"], "charge_on_the_first_reactants_atoms_e": 0.01, "structure_Å": "Ir 0.00 0.00 0.00; C -2.89 1.87 1.27; H -2.63 2.90 0.96; H -2.95 1.26 0.35; H -3.89 1.91 1.73; C -1.86 1.31 2.24; H -2.18 0.32 2.60; H -1.79 1.95 3.13; C -0.47 1.16 1.66; C 0.63 0.48 2.38; H 0.50 -0.15 3.26; C 1.79 0.67 1.67; H 2.75 0.21 1.86; C 1.47 1.49 0.49; H 2.20 1.86 -0.23; C 0.13 1.98 0.62; H -0.34 2.78 0.04; C -2.10 -2.12 0.44; H -1.57 -2.45 1.34; H -2.83 -1.34 0.72; H -2.64 -2.98 0.00; O -1.17 -1.63 -0.52; H -1.36 -0.56 -0.95"}]}, {"whole_spin": "triplet", "tries": 208, "path": "The lowest found. A lower one may exist.", "stages": [{"saddle_between": "the reactants' complex and the product, by descents on the potential, whose saddle is like this one", "imaginary_mode_cm-1": "1327i", "enthalpy_over_the_free_reactants_at_298_K_kJ_mol": {"ωB97M-V": -32.3, "PW6B95-D3(BJ)": -35.1, "PBE0-D3(BJ)": -42.8, "r²SCAN-D4": -64.2, "range": "31.9 kJ/mol, 73% of their mean size", "signs": "agree"}, "of_which_zero_point_kJ_mol": -6.9, "entropy_at_298_K_J_mol_K": -170.6, "parting": ["O–H 1.34 Å, order 0.37"], "forming": ["Ir–O 2.06 Å, order 0.54", "Ir–H 1.68 Å, order 0.61"], "charge_on_the_first_reactants_atoms_e": 0.05, "spin_on_them": 1.69, "structure_Å": "Ir 0.00 0.00 0.00; C -0.82 -3.57 0.24; H -0.89 -4.60 0.62; H -0.91 -2.87 1.08; H -1.68 -3.40 -0.43; C 0.51 -3.36 -0.50; H 0.59 -4.09 -1.33; H 1.35 -3.57 0.18; C 0.67 -1.97 -1.05; C -0.27 -1.26 -1.86; H -1.24 -1.64 -2.19; C 0.26 0.04 -2.16; H -0.20 0.79 -2.80; C 1.54 0.14 -1.52; H 2.23 0.98 -1.59; C 1.79 -1.11 -0.85; H 2.68 -1.36 -0.27; C -1.30 0.96 2.51; H -1.38 0.82 3.61; H -0.78 1.91 2.31; H -2.31 1.02 2.08; O -0.60 -0.16 1.97; H 0.61 0.21 1.55"}], "lowest_complexes_found": [{"what": "the reactants' complex", "enthalpy_over_the_free_reactants_at_298_K_kJ_mol": {"ωB97M-V": -103.5, "PW6B95-D3(BJ)": -95.4, "PBE0-D3(BJ)": -98.1, "r²SCAN-D4": -102.6, "range": "8.1 kJ/mol, 8% of their mean size", "signs": "agree"}, "entropy_at_298_K_J_mol_K": -167.0, "parting": ["O–H 0.96 Å, order 0.95"], "forming": ["Ir–O 2.16 Å, order 0.31", "Ir–H 2.63 Å, order 0.00"], "charge_on_the_first_reactants_atoms_e": -0.22, "spin_on_them": 1.93}]}], "rates": {"whole_spin": "singlet", "°C": [100, 200, 300, 400], "log10_rate_constant_cm3_per_molecule_and_s": {"ωB97M-V": [-9.4, -9.5, -10.1, -10.8], "PW6B95-D3(BJ)": [-9.4, -9.4, -9.7, -10.4], "PBE0-D3(BJ)": [-9.4, -9.4, -9.6, -10.3], "r²SCAN-D4": [-9.4, -9.3, -9.3, -9.5], "range": [0.0, 0.2, 0.8, 1.3]}, "ωB97M-V_log10_chance_per_collision": [0.0, -0.2, -0.8, -1.6], "ωB97M-V_limited_at_300_°C_by": "a saddle", "ωB97M-V_tunnelling_factor_at_the_highest_saddle": [1.0, 1.0, 1.0, 1.0]}, "doubts": ["A single product has to lose its energy in collisions, so at a reactor's low pressure the rate can be far lower, or the product may fall apart in another way.", "An open 5d shell has strong spin–orbit coupling, which is left out, and can move these energies by tens of kJ/mol.", "Some of these results are doubtful; see the notes after them."], "notes_on_the_results": {"doubts": ["The rate is the singlet path's, which the reactants in their lowest spins can reach only by a change of spin. That crossing wasn't calculated, and can make it far slower.", "The triplet path, which the reactants enter with no crossing, gives a log10 rate constant of -12.3 at 300 °C in ωB97M-V, which is what would remain if they never crossed on the way in.", "Its highest saddle lies below the free reactants in electronic energy, where transition-state theory overstates the rate. No barrier was sought on the way into the complex before it."]}, "run_times": ["search over shapes, conformers and spins, with the learned potential OrbMol-v2, 3 runs (6 to 23 atoms): 12 to 146 s each on 4 vCPUs (AMD EPYC).", "ωB97X-D3(BJ) relaxations and vibrations, and single points in four functionals, in PySCF (17 atoms): 2,548 s on 16 vCPUs (AMD EPYC).", "ωB97X-D3(BJ) relaxations and vibrations, and single points in four functionals, in PySCF (6 atoms): 31 s on 4 vCPUs (AMD EPYC).", "ωB97X-D3(BJ) relaxations and vibrations, and single points in four functionals, in PySCF (23 atoms): 3,455 s on 8 vCPUs (AMD EPYC).", "search for a reaction's path, with the learned potential OrbMol-v2, 4 runs (23 atoms): 612 to 778 s each on 16 vCPUs (AMD EPYC).", "ωB97X-D3(BJ) saddle search and vibrations, and single points in four functionals, in PySCF, 2 runs (23 atoms): 1,727 to 3,162 s each on 8 vCPUs (AMD EPYC, Intel Xeon).", "ωB97X-D3(BJ) relaxation of a complex, its vibrations, and single points in four functionals, in PySCF (23 atoms): 3,369 s on 8 vCPUs (Intel Xeon)."]}